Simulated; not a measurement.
{"formula": "ScB2C", "space_group": "Pbam", "property": "plasma frequency and Fermi velocity", "method": {"name": "r²SCAN", "program": "The DFT code and BoltzTraP2 26.3.1", "known_error": "In our tests on 28 metals, its plasma frequencies missed the measured ones by 13% in the median and were mostly too high, most of all in the magnets Fe and FeSn, at 1.7 and 2.6 times the measured."}, "notes": ["BoltzTraP2 interpolated the bands from 610 irreducible k-points. The sums over the Fermi surface are at 300 K, without spin–orbit coupling. The plasma frequency is Drude's, unscreened. All electrons are taken to have one mean free path λ, which isn't calculated. Correlations that make electrons heavier are left out."], "values": {"plasma_frequency_eV": 4.13, "rms_fermi_velocity_1e5_m_per_s": 5.47, "resistivity_times_mean_free_path_1e-16_ohm_m2": 17.0, "lowest_plasma_frequency_eV": 3.31, "highest_plasma_frequency_eV": 4.98, "resistivity_times_mean_free_path_along_best_axis_1e-16_ohm_m2": 12.0, "resistivity_times_mean_free_path_along_worst_axis_1e-16_ohm_m2": 27.5}, "structure": {"cell": {"a": 6.56, "b": 6.69, "c": 3.391}, "sites": [["Sc", "4g", 0.1897, 0.1933, 0], ["B", "4h", 0.0955, 0.9079, 0.5], ["B", "4h", 0.1529, 0.4678, 0.5], ["C", "4h", 0.0407, 0.6796, 0.5]], "relaxed_in": "r²SCAN", "starting_structure": "a guess, made by putting other elements into another crystal's structure, and relaxing or resizing it with learned potentials"}, "ground_state": {"method": "r²SCAN", "program": "dft", "energy_above_hull_meV_per_atom": 19, "magnetic_order": "none"}, "notes_on_the_results": {"notes": ["The plasma frequency is 4.98 eV along c, 3.92 along a and 3.31 along b, with a root mean square of 4.13. On their own k-mesh, these sums have 0.20 states per eV and atom at the Fermi level.", "The resistivity times λ is 12.0 × 10⁻¹⁶ Ω m² along c, 17.6 along a and 27.5 along b, with a harmonic mean of 17.0."]}, "run_times": {"this_property": ["r²SCAN single point with band energies, 5 runs (16 atoms, 300 k-points): from 7 s (bands at 99 k-points) to 12 s (bands at 610 k-points) on 16 vCPUs (AMD EPYC), summing to 47 s.", "BoltzTraP2, band interpolation and Boltzmann transport, 3 runs (16 atoms, 5 bands): from 4 s (99 irreducible k-points) to 5 s (240 irreducible k-points) on 4 vCPUs (AMD EPYC), summing to 13 s.", "Together these used 13 vCPU-minutes."]}}